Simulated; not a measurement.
{"formula": "Mo3MnB4", "space_group": "Pmm2", "property": "magnetocrystalline anisotropy and orbital moments", "method": {"name": "r²SCAN with spin–orbit coupling, in the projected form, by second variation, summed by tetrahedra", "program": "dft", "known_error": "On 20 ferromagnetic metals in our tests, given their measured structures and orders, it had the measured easy direction for 16 and the anisotropy constant within a factor of two for 10, but another order can reverse its sign. r²SCAN has no unique form for spins that can tilt. On 60 random magnets with small cells, in the DFT code but with smearing, older PAW data and coarser k-meshes, the spin–orbit part in its multicollinear form, which we trust less, differed from the projected form's by a median of 21%, and had the other sign for 6. In the projected form, second variation came within 10% of self-consistent runs for 56 of the 58 of those that had both."}, "notes": ["The anisotropy field is 2K/M, the magnetic hardness is √(K/μ₀M²), and the bound on the energy product is for a coercivity as large as that field.", "The anisotropy is for 0 K, and includes the dipolar energy. We haven't tested the orbital moments against measurements.", "An element's sites are numbered as they come in the structure.", "The remaining notes are on the crystal's structure and ground state.", "r²SCAN can give a metal moments that are too large, or that the real one lacks, and can choose the wrong order."], "caution": "The crystal's structure or ground state is in some doubt; see the notes after the results.", "values": {"anisotropy_constant_MJ_per_m3": 0.29, "anisotropy_energy_meV_per_magnetic_atom": 0.14, "easy_axis": "a", "hard_axis": "b", "direction_is_clear_of_the_k_point_error": true, "anisotropy_field_T": 1.8, "magnetic_hardness_parameter": 1.49, "bound_on_the_energy_product_kJ_per_m3": 33, "spin_magnetisation_T": 0.4, "orbital_moments_μB": {"spins along a": {"Mo3": -0.003, "Mn": 0.025}, "spins along c": {"Mo3": 0.001, "Mn": 0.021}}}, "structure": {"cell": {"a": 3.06, "b": 3.13, "c": 8.296}, "sites": [["Mo", "1a", 0, 0, 0], ["Mo", "1b", 0, 0.5, 0.49], ["Mo", "1c", 0.5, 0, 0.7039], ["Mn", "1d", 0.5, 0.5, 0.2111], ["B", "1a", 0, 0, 0.2794], ["B", "1b", 0, 0.5, 0.7934], ["B", "1c", 0.5, 0, 0.4008], ["B", "1d", 0.5, 0.5, 0.9174]], "relaxed_in": "r²SCAN", "starting_structure": "a guess, made by putting other elements into another crystal's structure, and relaxing or resizing it with learned potentials"}, "ground_state": {"method": "r²SCAN", "program": "dft", "energy_above_hull_meV_per_atom": 10, "magnetic_order": "ferromagnetic"}, "notes_on_the_results": {"notes": ["Spin–orbit coupling is added to the collinear state by second variation. In r²SCAN the spin moments within atomic spheres are Mo1 0.04, Mo3 0.03, Mn 2.65, B1 −0.05 μB.", "The easiest direction is a. Spins along c cost 0.144 meV per magnetic atom more, and along b, the hardest, 0.207. The barrier between the first two is K = 0.291 MJ/m³, to within about 0.069 from the k-points and how they are summed.", "In meV per magnetic atom, the energy along c less that along a is made of +0.086 from spin–orbit coupling in second variation with smearing, +0.003 from removing the smearing and +0.056 from the dipolar fields between the atoms (without a sample's shape). Half the change in each element's spin–orbit energy is Mo +0.087, Mn −0.003, B +0.000. That splits what two elements cause together equally between them, and would add up to the first part if second order were exact.", "Orbital moments are means over a site's atoms, projected on orthogonalised (Löwdin) atomic orbitals, in second variation, and positive where parallel to the atom's spin.", "The dipolar part is summed over the spin density of the run without spin–orbit coupling. It leaves out each atom's field on itself, taking an atom to be all the points that lie nearest to it.", "In its projected form, r²SCAN sees the spin density only along the direction that is being tested, so a tilt of the spins away from that direction has no exchange field.", "The finest k-mesh has 11,664 points. The directions' energies are summed on it by tetrahedra, which have no smearing but converge more slowly with the k-mesh. The density, the spin and orbital moments and the elements' shares have a Gaussian smearing of 0.1 eV. The PAW data and the cutoff, of 528 eV, are the defaults of the DFT code.", "The remaining notes are on the crystal's structure and ground state.", "Learned potentials relaxed some other structures of this formula and put them higher, and DFT didn't calculate them, so one may still be lower."]}, "run_times": {"this_property": ["r²SCAN single point (8 atoms, 432 k-points, spin-polarised): 27 s on 4 vCPUs (Intel Xeon).", "NumPy and SciPy, dipolar sum over the spin density: 4 s on 4 vCPUs (Intel Xeon).", "r²SCAN single point with force-theorem magnetic anisotropy, continued from the converged state, 2 runs (8 atoms, 432 k-points, spin-polarised): 4.1 min (3,456-point k-mesh for the non-self-consistent bands) and 10 min (11,664-point k-mesh for the non-self-consistent bands) on 4 vCPUs (Intel Xeon).", "Together these used 59 vCPU-minutes."]}}